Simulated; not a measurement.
{"material": "Pm-3m NdHg(110) on I4₁/amd HfSiO₄(101)", "family": "metals on semiconductors and insulators", "design": {"substrate": "HfSiO4", "film": "NdHg", "fit": 1}, "method": "One abrupt interface between two stoichiometric slabs in vacuum, at 0 K, with the film strained to the substrate. Indices are on the axes of each space group's standard setting. Each crystal was relaxed beforehand in r²SCAN+rVV10 in VASP. The learned potential PET-MAD ranked its faces and endings, and with D3 chose the arrangement, and but for magnetic metals and some other magnets set the film's thinning and inner displacements and each slab's far face, which DFT holds as they are. r²SCAN+rVV10 in our DFT code (PAW, 480 eV, dipole correction) relaxed up to 6 Å on each side of the interface, and the same atoms of each slab alone, for up to three pairs of endings. The values are those of the pair with the highest work of separation less the cost of its two cuts, which is the potential's less what the bare slabs gain in DFT. Band edges are those of the unstrained bulk crystals in HSE06, plus any spin–orbit shift from r²SCAN in VASP, lined up by the atoms' potentials in each slab's middle, and followed to the interface along any field there.", "check_against_measurements": {"summary": "The barriers were compared with published measurements on 249 pairs, whatever face was measured and with a pair's two barriers related by its measured gap, and were 0.45 eV off for electrons and 0.53 for holes (root mean square), with the largest misses on wide gaps. Their differences between two substrates under one metal beat predicting none, though for electrons only narrowly without the gaps of over 5 eV, but those between two metals on one substrate didn't: they were 0.44 eV off against 0.38, though 70% of those measured at 0.2 eV or more had the right sign. The works were compared with those of 62 pairs, mostly from liquid drops on ceramics or glass and then raised by 28% (the median by which the solid metals' calculated surface energies exceed their liquids' measured surface tensions), and were 0.76 J/m² too high on average, most of all on nitrides, SiC and diamond, and their differences were worse than predicting none (1.04 against 0.54 J/m²). The dipole is unchecked. Where two metals' barriers were calculated to differ by 0.65 eV or more, the measured difference was typically a third of that, so a ranking of metals is the calculation's, and may not hold in real contacts. The 25 electron barriers that were calculated at 0.6 eV or less, with 1.5 eV or more for holes, were 0.5 eV too low on average. About a fifth of the library was added after this comparison: most of its magnets, ordered alloys and semimetals, every crystal of over 24 atoms, and those with Pr, Nd or a noble gas. Eleven electron barriers with those metals, seven of them Cr's, were then 0.77 eV off, or 0.43 without Cr on BN, which was 2.2 eV too low. Three more were stopped unfinished.", "properties": {"electron barrier": {"bar": "missed, with an error in a change of substrate of 0.63 eV, against a bar of 0.40 and 1.31 for predicting no change", "least_change_taken_as_resolved": "0.65 eV"}, "hole barrier": {"bar": "missed, with an error in a change of substrate of 0.80 eV, against a bar of 0.40 and 1.71 for predicting no change", "least_change_taken_as_resolved": "0.8 eV"}}, "failed": {"a barrier's change between two metals on one substrate": "an error of 0.44 eV, against a bar of 0.40 and 0.38 for predicting no change", "work of separation": "an error in a change of 1.04 J/m², against a bar of 0.45 and 0.54 for predicting no change"}}, "known_limit": "Against measurements of liquid metals on crystals with a gap, this method's works of separation did worse than predicting no change. They are those of ideal, clean faces, and can be many times the measured ones, above all on diamond, SiC and nitrides.", "warnings": ["The 4f electrons of Nd are held in the core, as for a trivalent atom, by pslibrary's PAW files with an added f projector that was set by agreement with VASP.", "Nothing tests how far the two crystals would react in time, or whether this interface could be grown. Other faces, endings or oxygen contents can give very different values."], "caution": "Some of these results are doubtful; see the notes after them.", "substrate": {"formula": "HfSiO4", "space_group": "I4_1/amd", "lattice_lengths_A": [6.557, 6.557, 5.963], "face": "(101)", "cells_in_the_ending": 1, "outer_planes_before_relaxing": "Hf, O₃ at 0.4 Å, SiO at 1.1 Å, SiO at 2.2 Å", "on_the_relaxed_bare_face": "each element's outermost atom lies at a depth of 0.0 Å for O, 0.2 Å for Hf and 0.8 Å for Si", "hse06_gap_eV": 7.29, "r2scan_rvv10_gap_without_spin_orbit_coupling_eV": 6.06, "spin_orbit_coupling_included": true, "bare_ionisation_energy_eV": 7.26, "bare_electron_affinity_eV": -0.03}, "film": {"formula": "NdHg", "space_group": "Pm-3m", "lattice_lengths_A": [3.8, 3.8, 3.8], "face": "(110)", "cells_in_the_ending": 1, "outer_planes_before_relaxing": "NdHg, NdHg at 2.7 Å", "on_the_relaxed_bare_face": "each element's outermost atom lies at a depth of 0.0 Å for Nd and 0.3 Å for Hg", "note": "The lattice lengths are the unstrained crystal's, and the bare levels the strained film's.", "bare_work_function_eV": 3.34}, "fit": "3 cells of NdHg(110) on 2 of HfSiO₄(101), with [1-11] along [010], in 58.1 Å² and 150 atoms; the film is strained by −0.4% and −4.8% in the plane and +3.2% along its normal", "values": {"electron_barrier_eV": 2.3, "hole_barrier_eV": 4.99, "work_of_separation_J_per_m2": 2.14, "shortest_distance_across_A": 2.47, "interface_dipole_eV": 1.07}, "standard_errors": {}, "definitions": {"electron_barrier_eV": "The substrate's conduction edge less the Fermi level.", "hole_barrier_eV": "The Fermi level less the substrate's valence edge.", "work_of_separation_J_per_m2": "The energy to part the interface into two relaxed slabs, with the film still strained.", "shortest_distance_across_A": "The shortest distance between an atom of the substrate and one of the film.", "interface_dipole_eV": "How far joining raises the film's levels against the substrate's, from where a common vacuum level puts them."}, "search": ["the learned potential PET-MAD, with D3's dispersion, relaxed 32 placings, and has a work of separation of 2.33 J/m² for this one", "HfSiO₄ ends, before relaxing and in one cell of its face, in Hf, O₃ at 0.4 Å, SiO at 1.1 Å, SiO at 2.2 Å", "NdHg ends, before relaxing and in one cell of its face, in NdHg, NdHg at 2.7 Å", "the potential has no spin, and was given La in place of Nd"], "other_endings": [], "bonding": "shortest distance across 2.47 Å (Nd–O, the film's atom first); contacts within 1.17 times their covalent radii and 0.7 Å of both atoms' shortest: Nd–O 13.8 per nm² at 2.47–2.93 Å, Hg–Hf 5.2 per nm² at 2.78–3.53 Å, Nd–Si 1.7 per nm² at 3.14 Å", "structure": {"cell_A": [[-3.9, 5.271, 0.0], [-7.125, -5.271, 0.0], [0.0, 0.0, 48.0]], "symbols": "Hf O O O O Si Si O O O O Hf Hf O O O O Si Si O O O O Hf Hf O O O O Si Si O O O O Hf Hf O O O O Si Si O O O O Hf Hf O O O O Si Si O O O O Hf Hf O O O O Si Si O O O O Hf Hf O O O O Si Si O O O O Hf Hf O O O O Si Si O O O O Hf Hf O O O O Si Si O O O O Hf Hf O O O O Si Si O O O O Hf Nd Hg Nd Hg Nd Hg Nd Hg Nd Hg Nd Hg Nd Hg Nd Hg Nd Hg Nd Hg Nd Hg Nd Hg Nd Hg Nd Hg Nd Hg", "substrate_atoms": 120, "positions_from_the_learned_potential_A": [[-8.14, -1.94, 6.81], [-9.51, -0.5, 6.64], [-7.16, -3.67, 6.64], [-2.64, 2.13, 7.1], [-6.58, -0.79, 7.46], [-5.23, 0.2, 7.38], [-2.56, 2.19, 8.68], [-8.35, -2.1, 8.83], [-5.11, 0.3, 9.06], [-3.82, 2.77, 9.49], [-2.38, 0.81, 9.49], [-6.82, -0.97, 9.78], [-4.12, 1.03, 10.85], [-7.16, -2.73, 11.2], [-8.61, -0.78, 11.2], [-5.86, -0.26, 11.47], [-2.65, 2.11, 11.96], [-8.47, -2.19, 11.98], [-5.72, -0.15, 13.08], [-4.41, 0.81, 13.1], [-8.34, -2.09, 13.59], [-1.51, 0.39, 13.87], [-3.97, 3.71, 13.87], [-2.96, 1.89, 14.18], [-7.33, -1.35, 15.28], [-3.27, 0.15, 15.59], [-4.71, 2.1, 15.59], [-1.96, 2.63, 15.88], [-5.88, -0.27, 16.37], [-4.58, 0.69, 16.39], [-8.94, -2.54, 17.49], [-7.64, -1.57, 17.51], [-4.44, 0.8, 18.0], [-3.12, 3.28, 18.29], [-1.68, 1.33, 18.29], [-6.19, -0.5, 18.59], [-3.43, 1.54, 19.7], [-6.5, -2.24, 20.0], [-7.94, -0.29, 20.0], [-5.18, 0.24, 20.29], [-1.98, 2.61, 20.78], [-7.8, -1.69, 20.8], [-5.04, 0.35, 21.9], [-3.74, 1.31, 21.92], [-7.67, -1.6, 22.42], [-0.83, 0.88, 22.72], [-3.3, 4.21, 22.71], [-2.3, 2.37, 22.98], [-6.68, -0.85, 24.06], [-2.57, 0.64, 24.51], [-4.01, 2.62, 24.47], [-8.44, -2.14, 24.72], [-5.21, 0.25, 25.1], [-3.89, 1.21, 25.26], [-8.36, -2.05, 26.33], [-7.07, -1.03, 26.38], [-3.87, 1.26, 26.88], [-9.59, -1.5, 27.23], [-7.99, -3.39, 27.16], [-5.51, -0.06, 27.2], [-6.52, 3.33, 6.81], [-3.99, -0.5, 6.64], [-5.54, 1.6, 6.64], [-8.15, 2.13, 7.1], [-1.06, -0.79, 7.46], [-10.75, 0.2, 7.38], [-4.17, -3.08, 8.68], [-2.84, -2.1, 8.83], [-6.72, -4.97, 9.06], [-5.44, -2.5, 9.49], [-7.89, 0.81, 9.49], [-1.31, -0.97, 9.78], [-5.74, -4.24, 10.85], [-5.55, 2.54, 11.2], [-3.1, -0.78, 11.2], [-0.35, -0.26, 11.47], [-8.17, 2.11, 11.96], [-2.96, -2.19, 11.98], [-4.11, 5.12, 13.08], [-6.03, -4.46, 13.1], [-2.82, -2.09, 13.59], [-7.02, 0.39, 13.87], [-5.58, -1.56, 13.87], [-4.58, -3.38, 14.18], [-1.82, -1.35, 15.28], [-8.78, 0.15, 15.59], [-6.33, -3.17, 15.59], [-3.57, -2.64, 15.88], [-4.27, 5.0, 16.37], [-6.19, -4.58, 16.39], [-3.43, -2.54, 17.49], [-2.13, -1.57, 17.51], [-6.05, -4.47, 18.0], [-4.74, -1.99, 18.29], [-7.19, 1.33, 18.29], [-0.68, -0.5, 18.59], [-5.04, -3.73, 19.7], [-4.88, 3.03, 20.0], [-2.43, -0.29, 20.0], [-6.8, -5.03, 20.29], [-7.49, 2.61, 20.78], [-2.29, -1.69, 20.8], [-6.66, -4.92, 21.9], [-5.35, -3.96, 21.92], [-2.16, -1.59, 22.43], [-6.35, 0.89, 22.69], [-4.91, -1.06, 22.7], [-3.9, -2.88, 22.99], [-5.04, 4.42, 24.08], [-8.09, 0.67, 24.41], [-5.63, -2.63, 24.47], [-6.72, 3.13, 24.79], [-10.68, 0.25, 25.15], [-9.36, 1.22, 25.23], [-6.63, 3.23, 26.41], [-5.3, 4.16, 26.62], [-9.2, 1.26, 26.85], [-4.08, -1.49, 27.1], [-6.4, 1.87, 27.29], [-7.01, -5.16, 27.29], [-8.07, -2.75, 41.36], [-10.02, -0.11, 40.91], [-8.18, -0.11, 38.14], [-2.77, 2.52, 38.63], [-8.07, -2.74, 35.4], [-10.02, -0.1, 35.4], [-8.14, -0.03, 32.62], [-2.93, 2.63, 32.16], [-8.18, -2.41, 29.46], [-10.3, 0.08, 30.13], [-4.62, 2.52, 41.36], [-2.67, -0.11, 40.91], [-0.83, -0.11, 38.14], [-6.45, 2.52, 38.63], [-4.62, 2.53, 35.4], [-2.67, -0.1, 35.4], [-0.95, -0.04, 32.71], [-6.21, 2.42, 31.9], [-4.42, 2.51, 29.01], [-2.52, -0.17, 29.9], [-4.39, -2.75, 41.36], [-6.34, -0.11, 40.91], [-4.5, -0.11, 38.14], [-6.22, -2.75, 38.63], [-4.39, -2.74, 35.4], [-6.34, -0.1, 35.4], [-4.32, -0.27, 32.59], [-6.23, -2.73, 32.12], [-4.33, -3.1, 29.0], [-6.06, -0.21, 30.01]], "relaxed_positions_A": [[-8.14, -1.94, 6.81], [-9.51, -0.5, 6.64], [-7.16, -3.67, 6.64], [-2.64, 2.13, 7.1], [-6.58, -0.79, 7.46], [-5.23, 0.2, 7.38], [-2.56, 2.19, 8.68], [-8.35, -2.1, 8.83], [-5.11, 0.3, 9.06], [-3.82, 2.77, 9.49], [-2.38, 0.81, 9.49], [-6.82, -0.97, 9.78], [-4.12, 1.03, 10.85], [-7.16, -2.73, 11.2], [-8.61, -0.78, 11.2], [-5.86, -0.26, 11.47], [-2.65, 2.11, 11.96], [-8.47, -2.19, 11.98], [-5.72, -0.15, 13.08], [-4.41, 0.81, 13.1], [-8.34, -2.09, 13.59], [-1.51, 0.39, 13.87], [-3.97, 3.71, 13.87], [-2.96, 1.89, 14.18], [-7.33, -1.35, 15.28], [-3.27, 0.15, 15.59], [-4.71, 2.1, 15.59], [-1.96, 2.63, 15.88], [-5.88, -0.27, 16.37], [-4.58, 0.69, 16.39], [-8.94, -2.54, 17.49], [-7.64, -1.57, 17.51], [-4.44, 0.8, 18.0], [-3.12, 3.28, 18.29], [-1.68, 1.33, 18.29], [-6.19, -0.5, 18.59], [-3.43, 1.54, 19.7], [-6.5, -2.24, 20.0], [-7.94, -0.29, 20.0], [-5.18, 0.24, 20.29], [-1.98, 2.61, 20.78], [-7.8, -1.69, 20.8], [-5.04, 0.35, 21.9], [-3.74, 1.31, 21.92], [-7.67, -1.6, 22.41], [-0.84, 0.89, 22.69], [-3.3, 4.2, 22.68], [-2.29, 2.38, 23.01], [-6.67, -0.85, 24.08], [-2.58, 0.65, 24.47], [-4.01, 2.62, 24.45], [-8.44, -2.16, 24.72], [-5.21, 0.27, 25.07], [-3.89, 1.21, 25.25], [-8.34, -2.04, 26.33], [-7.05, -1.01, 26.31], [-3.84, 1.26, 26.87], [-9.6, -1.52, 27.2], [-7.93, -3.37, 27.16], [-5.5, -0.06, 27.22], [-6.52, 3.33, 6.81], [-3.99, -0.5, 6.64], [-5.54, 1.6, 6.64], [-8.15, 2.13, 7.1], [-1.06, -0.79, 7.46], [-10.75, 0.2, 7.38], [-4.17, -3.08, 8.68], [-2.84, -2.1, 8.83], [-6.72, -4.97, 9.06], [-5.44, -2.5, 9.49], [-7.89, 0.81, 9.49], [-1.31, -0.97, 9.78], [-5.74, -4.24, 10.85], [-5.55, 2.54, 11.2], [-3.1, -0.78, 11.2], [-0.35, -0.26, 11.47], [-8.17, 2.11, 11.96], [-2.96, -2.19, 11.98], [-4.11, 5.12, 13.08], [-6.03, -4.46, 13.1], [-2.82, -2.09, 13.59], [-7.02, 0.39, 13.87], [-5.58, -1.56, 13.87], [-4.58, -3.38, 14.18], [-1.82, -1.35, 15.28], [-8.78, 0.15, 15.59], [-6.33, -3.17, 15.59], [-3.57, -2.64, 15.88], [-4.27, 5.0, 16.37], [-6.19, -4.58, 16.39], [-3.43, -2.54, 17.49], [-2.13, -1.57, 17.51], [-6.05, -4.47, 18.0], [-4.74, -1.99, 18.29], [-7.19, 1.33, 18.29], [-0.68, -0.5, 18.59], [-5.04, -3.73, 19.7], [-4.88, 3.03, 20.0], [-2.43, -0.29, 20.0], [-6.8, -5.03, 20.29], [-7.49, 2.61, 20.78], [-2.29, -1.69, 20.8], [-6.66, -4.92, 21.9], [-5.35, -3.96, 21.92], [-2.15, -1.59, 22.42], [-6.36, 0.89, 22.66], [-4.91, -1.07, 22.68], [-3.89, -2.88, 23.02], [-5.03, 4.43, 24.12], [-8.09, 0.68, 24.39], [-5.62, -2.63, 24.46], [-6.74, 3.1, 24.75], [-10.66, 0.25, 25.12], [-9.36, 1.22, 25.24], [-6.62, 3.25, 26.37], [-5.31, 4.21, 26.42], [-9.18, 1.25, 26.85], [-4.09, -1.49, 27.05], [-6.34, 1.91, 27.27], [-7.01, -5.17, 27.32], [-8.07, -2.74, 41.05], [-10.02, -0.1, 40.6], [-8.18, -0.1, 37.84], [-2.78, 2.53, 38.32], [-8.07, -2.73, 35.1], [-10.02, -0.09, 35.1], [-8.13, -0.0, 32.46], [-2.91, 2.63, 32.12], [-8.16, -2.46, 29.43], [-10.17, 0.06, 30.06], [-4.62, 2.53, 41.05], [-2.67, -0.1, 40.6], [-0.83, -0.1, 37.84], [-6.45, 2.53, 38.32], [-4.62, 2.55, 35.1], [-2.67, -0.09, 35.1], [-0.91, -0.04, 32.53], [-6.22, 2.45, 31.78], [-4.36, 2.43, 29.02], [-2.42, -0.23, 29.75], [-4.4, -2.74, 41.05], [-6.35, -0.1, 40.6], [-4.51, -0.1, 37.84], [-6.23, -2.74, 38.32], [-4.4, -2.73, 35.1], [-6.35, -0.09, 35.1], [-4.34, -0.24, 32.36], [-6.23, -2.72, 31.99], [-4.3, -3.1, 28.93], [-6.15, -0.25, 29.92]], "largest_force_eV_per_A": 0.06}, "notes_on_the_results": {"warnings": ["In the joined cell, through much of the slab of NdHg, some distances between neighbours have changed by about 0.4 Å beyond any strain, so it may no longer have the structure that is named."]}, "run_times": ["structure search with the learned potential PET-MAD and D3 (150 atoms): 399 s on 16 vCPUs (Intel Xeon).", "r²SCAN+rVV10 potentials and edges of a bulk crystal in our DFT code (12 atoms): 7 s on 16 vCPUs (AMD EPYC).", "HSE06 band edges of a bulk crystal in our DFT code (12 atoms): 29 s on 16 vCPUs (Intel Xeon).", "r²SCAN+rVV10 relaxation of a slab in our DFT code (150 atoms): 3,665 s on 16 vCPUs (AMD EPYC).", "r²SCAN+rVV10 relaxation of a slab in our DFT code, 3 runs (30 to 150 atoms): 84 to 327 s each on 16 vCPUs (AMD EPYC, Intel Xeon).", "r²SCAN+rVV10 single point of a slab in our DFT code, 3 runs (30 to 150 atoms): 27 to 449 s each on 16 vCPUs (AMD EPYC, Intel Xeon)."]}